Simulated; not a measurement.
{"formula": "CrRe2Se4", "space_group": "P1", "property": "Bader charges", "method": {"name": "r²SCAN, with Bader's analysis of the density", "program": "our DFT code", "known_error": "In our tests on over 100 crystals, our DFT code's and VASP's mean charges of an element differed by 0.01 e in the median, and by about 0.3 e at most, in perchlorates, where our DFT code's match a calculation with all the electrons."}, "notes": ["Sites are numbered by element in the order of the structure's list, and are given only where an element's atoms differ by 0.05 e or more.", "A Bader charge is not an oxidation state: in a salt it's usually smaller, and in an alloy it also counts how the atoms share the space.", "Our own script averages the atoms' charges, and gives any maximum of the density on a bond between two like atoms of a non-metal or metalloid to those atoms.", "The values leave out spin–orbit coupling.", "The remaining notes are on the crystal's structure and ground state.", "With spin–orbit coupling a gap in r²SCAN is usually too narrow, so it needn't be nearer the real one than the gap without.", "r²SCAN can choose the wrong magnetic order, or give one to a crystal that really has none."], "caution": "The crystal's structure or ground state is in some doubt; see the notes after the results.", "values": {"mean_charges_e": {"Cr": 1.01, "Re": 0.63, "Se": -0.57}, "charges_of_unlike_sites_e": {"Re1": 0.65, "Re2": 0.65, "Re3": 0.6, "Re4": 0.6, "Se1": -0.6, "Se2": -0.64, "Se3": -0.45, "Se4": -0.57, "Se5": -0.57, "Se6": -0.57, "Se7": -0.56, "Se8": -0.57}, "mean_basin_volumes_Å3": {"Cr": 9.7, "Re": 14.8, "Se": 26.6}}, "structure": {"cell": {"a": 6.615, "b": 6.649, "c": 6.66, "alpha": 93.8, "beta": 93.64, "gamma": 93.69}, "sites": [["Cr", "1a", 0, 0, 0], ["Cr", "1a", 0.138, 0.1752, 0.6868], ["Re", "1a", 0.0414, 0.3475, 0.2095], ["Re", "1a", 0.1786, 0.521, 0.9008], ["Re", "1a", 0.3496, 0.211, 0.036], ["Re", "1a", 0.8307, 0.305, 0.8611], ["Se", "1a", 0.2059, 0.0336, 0.3233], ["Se", "1a", 0.3082, 0.8878, 0.8202], ["Se", "1a", 0.3785, 0.5486, 0.2361], ["Se", "1a", 0.4644, 0.3779, 0.7178], ["Se", "1a", 0.7132, 0.1296, 0.175], ["Se", "1a", 0.8147, 0.9742, 0.6698], ["Se", "1a", 0.8624, 0.6394, 0.0724], ["Se", "1a", 0.9634, 0.4875, 0.5726]], "relaxed_in": "r²SCAN", "starting_structure": "a guess, made by putting other elements into another crystal's structure, and relaxing or resizing it with learned potentials"}, "ground_state": {"method": "r²SCAN", "program": "our DFT code", "energy_above_hull_meV_per_atom": 66, "magnetic_order": "ferrimagnetic"}, "notes_on_the_results": {"notes": ["The remaining notes are on the crystal's structure and ground state.", "Its opposed Cr moments are equal, as in an antiferromagnet, and it counts as ferrimagnetic only because no symmetry relates their sites.", "Without a U, the gap in r²SCAN of a compound with moments on an open d shell can be several times too narrow."]}, "run_times": {"this_property": ["Our DFT code, r²SCAN single point with Bader charges (14 atoms, 128 k-points, spin-polarised): 87 s on 16 vCPUs (AMD EPYC)."]}}